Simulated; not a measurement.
{"formula": "Rb2TiTeSe2", "space_group": "Cmcm", "property": "Bader charges", "method": {"name": "r²SCAN+rVV10, with Bader's analysis of the density", "program": "our DFT code", "known_error": "In our tests on over 100 crystals, our DFT code's and VASP's mean charges of an element differed by 0.01 e in the median, and by about 0.3 e at most, in perchlorates, where our DFT code's match a calculation with all the electrons."}, "notes": ["A Bader charge is not an oxidation state: in a salt it's usually smaller, and in an alloy it also counts how the atoms share the space.", "Our own script averages the atoms' charges, and gives any maximum of the density on a bond between two like atoms of a non-metal or metalloid to those atoms.", "The values leave out spin–orbit coupling.", "The remaining notes are on the crystal's structure and ground state.", "Without spin–orbit coupling, a narrow gap in r²SCAN+rVV10 of a compound of Sb, Te, Hg or Tl can be too wide as well as too narrow."], "caution": "The crystal's structure or ground state is in some doubt; see the notes after the results.", "structure": {"cell": {"a": 12.166, "b": 9.556, "c": 6.814}, "sites": [["Rb", "8g", 0.1606, 0.1807, 0.25], ["Ti", "4c", 0, 0.5737, 0.25], ["Te", "4c", 0, 0.8446, 0.25], ["Se", "8e", 0.3594, 0, 0]], "relaxed_in": "r²SCAN+rVV10", "starting_structure": "a guess, made by putting other elements into another crystal's structure, and relaxing or resizing it with learned potentials"}, "values": {"mean_charges_e": {"Rb": 0.8, "Ti": 1.65, "Te": -1.08, "Se": -1.09}, "mean_basin_volumes_Å3": {"Rb": 29.1, "Ti": 10.8, "Te": 56.5, "Se": 36.3}}, "ground_state": {"method": "r²SCAN+rVV10", "program": "our DFT code", "energy_above_hull_meV_per_atom": 0, "magnetic_order": "none"}, "notes_on_the_results": {"notes": ["The remaining notes are on the crystal's structure and ground state.", "Learned potentials relaxed some other structures of this formula and put them higher, and DFT didn't calculate them, so one may still be lower."]}, "run_times": {"this_property": ["Our DFT code, r²SCAN+rVV10 single point with Bader charges (12 atoms, 90 k-points): 52 s on 4 vCPUs (Intel Xeon)."]}}